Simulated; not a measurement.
{"formula": "Sr6N2Po3", "space_group": "I4/mmm", "property": "band gap", "method": {"name": "HSE06, without phonons or spin–orbit coupling, but for the values that name the coupling", "program": "dft", "known_error": "We have no test against measurement on compounds of Po or At, and in our tests on 56 of Tl, Pb or Bi, HSE06 without spin–orbit coupling missed the measured gap by 0.5 eV on average, and was usually too wide."}, "notes": ["The change that spin–orbit coupling makes to the gap is from HSE06 made self-consistent with it.", "In our tests on 16 gaps under 4 eV, HSE06 with the coupling was 0.2 eV narrower than measured on average, and it can be 1 eV narrower in an ionic crystal.", "Coordinates of k are in the reciprocal axes of the conventional cell.", "The remaining notes are on the crystal's structure and ground state.", "Nearly all the compounds of Po from which the hull is built are copies of like elements' compounds, so a missing competing phase is likelier than usual."], "values": {"band_gap_eV": 1.28, "gap_type": "direct", "valence_top_at": "Γ", "conduction_bottom_at": "Γ", "least_direct_gap_eV": 1.28, "band_gap_with_spin_orbit_eV": 1.09, "least_direct_gap_with_spin_orbit_eV": 1.09}, "structure": {"cell": {"a": 5.062, "c": 27.248}, "sites": [["Sr", "4e", 0, 0, 0.3092], ["Sr", "8g", 0, 0.5, 0.086], ["N", "4e", 0, 0, 0.3954], ["Po", "2a", 0, 0, 0], ["Po", "4e", 0, 0, 0.1801]], "relaxed_in": "r²SCAN+rVV10", "starting_structure": "a guess, made by putting other elements into another crystal's structure, with its cell estimated from like compounds, by learned potentials and a fit to DFT's volumes"}, "ground_state": {"method": "r²SCAN+rVV10", "program": "dft", "energy_above_hull_meV_per_atom": 0, "band_gap_eV": 0.9, "band_gap_with_spin_orbit_eV": 0.8, "magnetic_order": "none"}, "notes_on_the_results": {"notes": ["The valence bands are as high at the zone-boundary point k = (0, 0, 1), to within 0.01 eV.", "The coupling changes the ground state's gap by at most a third, and on average narrows its direct gaps by under a third of the least one, so the bands are taken not to be inverted by it."]}, "run_times": {"this_property": ["HSE06 single point with band energies, 2 runs (11 atoms, bands at 3 k-points): 19 s (25 k-points) and 21 s (49 k-points) on 16 vCPUs.", "HSE06+SOC single point with band energies (11 atoms, 49 k-points, bands at 1 k-point): 4.2 min on 32 vCPUs (AMD EPYC).", "Together these used 2.4 vCPU-hours."]}}